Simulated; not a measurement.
{"material": "P2₁2₁2₁ BaGeO₃(001) on Fm-3m Ar(100)", "family": "junctions of semiconductors and insulators", "design": {"substrate": "Ar", "film": "BaGeO3", "fit": 1}, "method": "One abrupt interface between two stoichiometric slabs in vacuum, at 0 K, with the film strained to the substrate. Indices are on the axes of each space group's standard setting. Each crystal was relaxed beforehand in r²SCAN+rVV10 in VASP. The learned potential PET-MAD ranked its faces and endings, and with D3 chose the arrangement, and but for magnetic metals and some other magnets set the film's thinning and inner displacements and each slab's far face, which DFT holds as they are. r²SCAN+rVV10 in our DFT code (PAW, 480 eV, dipole correction) relaxed up to 6 Å on each side of the interface, and the same atoms of each slab alone, for up to three pairs of endings. The values are those of the pair with the highest work of separation less the cost of its two cuts, which is the potential's less what the bare slabs gain in DFT. Band edges are those of the unstrained bulk crystals in HSE06, plus any spin–orbit shift from r²SCAN in VASP, lined up by the atoms' potentials in each slab's middle, and followed to the interface along any field there.", "check_against_measurements": {"summary": "The valence offsets were compared with published measurements on 103 pairs, whatever face was measured, and the conduction offsets on 40, many of them derived from measured gaps. They were 0.91 and 0.93 eV off (root mean square). Half of the valence offsets were within 0.38 eV, but 19 missed by over 1 eV, and the worst by 3.9 eV. Sorted afterwards, those with a face that is said to be made neutral by a partly filled plane, or with a warning of a field, did no better than predicting no change, and those with a gap of over 6 eV were about 1.2 eV off. The work and the dipole are unchecked. About a fifth of the library was added after this comparison: most of its magnets, ordered alloys and semimetals, every crystal of over 24 atoms, and those with Pr, Nd or a noble gas.", "properties": {"valence offset": {"bar": "missed, with a mean error in a change of 0.92 eV, against a bar of 0.35 and 1.76 for predicting no change", "least_change_taken_as_resolved": "0.95 eV"}, "conduction offset": {"bar": "missed, with a mean error in a change of 0.70 eV, against a bar of 0.35 and 1.42 for predicting no change", "least_change_taken_as_resolved": "0.95 eV"}}}, "known_limit": "Our DFT code often warns that a k-mesh, which is shifted off Γ, lacks the crystal's symmetry. For 107 bulk crystals with that warning, the HSE06 gaps were within 0.1 eV of VASP's. Its effect on the slabs is untested.", "warnings": ["Nothing tests how far the two crystals would react in time, or whether this interface could be grown. Other faces, endings or oxygen contents can give very different values."], "caution": "Some of these results are doubtful; see the notes after them.", "substrate": {"formula": "Ar", "space_group": "Fm-3m", "lattice_lengths_A": [5.176, 5.176, 5.176], "face": "(100)", "cells_in_the_ending": 1, "outer_planes_before_relaxing": "Ar, Ar at 2.6 Å", "hse06_gap_eV": 10.41, "r2scan_rvv10_gap_without_spin_orbit_coupling_eV": 9.53, "spin_orbit_coupling_included": false, "bare_ionisation_energy_eV": 10.9, "bare_electron_affinity_eV": 0.49}, "film": {"formula": "BaGeO3", "space_group": "P2_12_12_1", "lattice_lengths_A": [4.594, 5.7, 12.793], "face": "(001)", "cells_in_the_ending": 1, "outer_planes_before_relaxing": "O, Ba at 0.5 Å, GeO at 1.2 Å, O at 1.6 Å", "on_the_relaxed_bare_face": "each element's outermost atom lies at a depth of 0.0 Å for O, 0.4 Å for Ba and 1.1 Å for Ge", "note": "The lattice lengths are the unstrained crystal's, and the bare levels the strained film's.", "hse06_gap_eV": 5.51, "r2scan_rvv10_gap_without_spin_orbit_coupling_eV": 4.32, "spin_orbit_coupling_included": true, "bare_ionisation_energy_eV": 6.63, "bare_electron_affinity_eV": 1.12}, "fit": "4 cells of BaGeO₃(001) on 8 of Ar(100), with [1-10] along [011], in 107.2 Å² and 176 atoms; the film is strained by +3.4% and −1.1% in the plane and −0.4% along its normal", "values": {"valence_offset_eV": 4.4, "conduction_offset_eV": -0.5, "work_of_separation_J_per_m2": 0.12, "shortest_distance_across_A": 3.38, "interface_dipole_eV": 0.13, "alignment": "straddling (type I), with the lower conduction edge in BaGeO₃ and the higher valence edge in BaGeO₃"}, "standard_errors": {}, "definitions": {"valence_offset_eV": "The film's valence edge less the substrate's.", "conduction_offset_eV": "The film's conduction edge less the substrate's.", "work_of_separation_J_per_m2": "The energy to part the interface into two relaxed slabs, with the film still strained.", "shortest_distance_across_A": "The shortest distance between an atom of the substrate and one of the film.", "interface_dipole_eV": "How far joining raises the film's levels against the substrate's, from where a common vacuum level puts them."}, "search": ["the learned potential PET-MAD, with D3's dispersion, relaxed 32 placings, and has a work of separation of 0.07 J/m² for this one", "BaGeO₃ ends, before relaxing and in one cell of its face, in O, Ba at 0.5 Å, GeO at 1.2 Å, O at 1.6 Å", "BaGeO₃ is chiral, and the search may have laid it in either hand"], "other_endings": [], "bonding": "shortest distance across 3.38 Å (O–Ar, the film's atom first); contacts within 1.17 times their covalent radii and 0.7 Å of both atoms' shortest: Ba–Ar 1.9 per nm² at 3.64–3.73 Å", "structure": {"cell_A": [[-7.321, 0.0, 0.0], [-3.66, -14.641, 0.0], [0.0, 0.0, 50.4]], "symbols": "Ar Ar Ar Ar Ar Ar Ar Ar Ar Ar Ar Ar Ar Ar Ar Ar Ar Ar Ar Ar Ar Ar Ar Ar Ar Ar Ar Ar Ar Ar Ar Ar Ar Ar Ar Ar Ar Ar Ar Ar Ar Ar Ar Ar Ar Ar Ar Ar Ar Ar Ar Ar Ar Ar Ar Ar O Ba O Ge O O Ge O Ba O O Ba O Ge O O Ge O Ba O O Ba O Ge O O Ge O Ba O O Ba O Ge O O Ge O Ba O O Ba O Ge O O Ge O Ba O O Ba O Ge O O Ge O Ba O O Ba O Ge O O Ge O Ba O O Ba O Ge O O Ge O Ba O O Ba O Ge O O Ge O Ba O O Ba O Ge O O Ge O Ba O O Ba O Ge O O Ge O Ba O O Ba O Ge O O Ge O Ba O", "substrate_atoms": 56, "positions_from_the_learned_potential_A": [[-7.38, -10.99, 6.98], [-5.52, -9.16, 9.72], [-7.32, -10.98, 12.45], [-5.49, -9.15, 15.04], [-7.32, -10.98, 17.62], [-5.04, -9.18, 20.83], [-7.17, -11.12, 23.1], [-7.38, -7.33, 6.98], [-5.52, -5.5, 9.72], [-7.32, -7.32, 12.45], [-5.49, -5.49, 15.04], [-7.32, -7.32, 17.62], [-5.59, -5.59, 20.39], [-6.11, -7.12, 23.69], [-7.38, -3.67, 6.98], [-5.52, -1.84, 9.72], [-7.32, -3.66, 12.45], [-5.49, -1.83, 15.04], [-7.32, -3.66, 17.62], [-5.37, -1.81, 20.35], [-7.85, -3.88, 23.33], [-3.72, -10.99, 6.98], [-9.18, -9.16, 9.72], [-3.66, -10.98, 12.45], [-9.15, -9.15, 15.04], [-3.66, -10.98, 17.62], [-8.74, -9.18, 20.38], [-3.43, -10.82, 23.72], [-3.72, -7.33, 6.98], [-1.86, -5.5, 9.72], [-3.66, -7.32, 12.45], [-1.83, -5.49, 15.04], [-3.66, -7.32, 17.62], [-1.88, -5.43, 20.27], [-2.47, -7.28, 23.21], [-3.72, -3.67, 6.98], [-1.86, -1.84, 9.72], [-3.66, -3.66, 12.45], [-1.83, -1.83, 15.04], [-3.66, -3.66, 17.62], [-1.68, -1.82, 20.47], [-4.22, -3.72, 23.15], [-3.72, -0.01, 6.98], [-5.52, -12.82, 9.72], [-3.66, 0.0, 12.45], [-5.49, -12.81, 15.04], [-3.66, 0.0, 17.62], [-5.38, -12.8, 20.37], [-3.42, -0.12, 23.22], [-0.06, -0.01, 6.98], [-9.18, -12.82, 9.72], [0.0, 0.0, 12.45], [-9.15, -12.81, 15.04], [0.0, 0.0, 17.62], [-9.04, -12.81, 20.38], [-10.81, -14.46, 23.08], [-6.66, -6.3, 43.42], [-1.91, -5.34, 43.05], [-4.32, -4.43, 42.57], [-5.82, -5.26, 42.35], [-4.2, -7.52, 42.02], [-5.86, -5.9, 40.65], [-4.94, -7.42, 40.38], [-1.54, -5.04, 40.29], [-3.98, -3.99, 39.6], [-3.87, -7.05, 39.08], [-2.92, -3.47, 37.25], [-4.74, -7.89, 36.76], [-5.13, -5.18, 36.12], [-3.61, -4.39, 35.96], [-2.43, -5.73, 35.65], [-3.47, -3.65, 34.32], [-1.71, -5.82, 34.01], [-5.11, -8.22, 33.84], [-5.43, -5.62, 33.22], [-2.78, -6.22, 32.72], [-6.47, -6.18, 30.89], [-1.92, -5.36, 30.39], [-4.3, -4.4, 29.7], [-5.82, -5.24, 29.6], [-4.29, -7.58, 29.34], [-5.96, -5.99, 27.98], [-4.9, -7.43, 27.63], [-1.47, -5.04, 27.4], [-3.94, -4.01, 26.96], [-3.7, -6.86, 26.56], [-3.91, -9.96, 43.42], [-6.48, -9.0, 43.05], [-8.89, -8.09, 42.57], [-3.07, -8.92, 42.35], [-8.77, -11.18, 42.02], [-3.11, -9.56, 40.65], [-9.51, -11.08, 40.38], [-6.11, -8.71, 40.29], [-8.56, -7.65, 39.6], [-8.45, -10.71, 39.08], [-7.5, -7.13, 37.25], [-9.31, -11.55, 36.76], [-2.39, -8.84, 36.12], [-8.18, -8.05, 35.96], [-7.01, -9.39, 35.65], [-8.05, -7.31, 34.32], [-6.28, -9.49, 34.01], [-9.69, -11.88, 33.84], [-2.69, -9.28, 33.22], [-7.36, -9.88, 32.72], [-3.72, -9.84, 30.89], [-6.5, -9.02, 30.38], [-8.88, -8.06, 29.69], [-3.08, -8.89, 29.6], [-8.86, -11.25, 29.34], [-3.21, -9.64, 27.98], [-9.48, -11.09, 27.63], [-6.05, -8.71, 27.41], [-8.52, -7.68, 26.94], [-8.28, -10.53, 26.56], [-8.49, -13.62, 43.42], [-3.74, -12.66, 43.05], [-6.15, -11.75, 42.57], [-7.65, -12.58, 42.35], [-2.37, -0.19, 42.02], [-7.69, -13.22, 40.65], [-3.11, -0.1, 40.38], [-3.37, -12.37, 40.29], [-5.81, -11.31, 39.6], [-5.7, -14.37, 39.08], [-4.75, -10.79, 37.25], [-2.91, -0.57, 36.76], [-6.96, -12.5, 36.12], [-5.44, -11.71, 35.96], [-4.26, -13.05, 35.65], [-5.3, -10.97, 34.32], [-3.54, -13.15, 34.01], [-3.28, -0.9, 33.84], [-7.26, -12.94, 33.22], [-4.61, -13.54, 32.72], [-8.3, -13.5, 30.89], [-3.76, -12.68, 30.38], [-6.13, -11.72, 29.69], [-7.65, -12.56, 29.6], [-2.45, -0.26, 29.34], [-7.79, -13.31, 27.97], [-3.07, -0.11, 27.63], [-3.31, -12.37, 27.42], [-5.79, -11.35, 26.94], [-5.53, -14.18, 26.56], [-2.08, -2.64, 43.42], [-4.65, -1.68, 43.05], [-7.06, -0.77, 42.57], [-1.24, -1.6, 42.35], [-6.94, -3.85, 42.02], [-1.28, -2.24, 40.65], [-7.68, -3.76, 40.38], [-4.28, -1.38, 40.29], [-6.73, -0.33, 39.6], [-6.62, -3.39, 39.08], [-9.33, -14.45, 37.25], [-7.48, -4.23, 36.76], [-0.56, -1.52, 36.12], [-6.35, -0.73, 35.96], [-5.18, -2.07, 35.65], [-9.88, -14.63, 34.32], [-4.45, -2.16, 34.01], [-7.86, -4.56, 33.84], [-0.86, -1.96, 33.22], [-5.53, -2.56, 32.72], [-1.89, -2.52, 30.89], [-4.67, -1.69, 30.39], [-7.05, -0.74, 29.69], [-1.25, -1.58, 29.6], [-7.03, -3.92, 29.34], [-1.38, -2.33, 27.97], [-7.64, -3.77, 27.63], [-4.22, -1.38, 27.41], [-6.69, -0.36, 26.95], [-6.43, -3.19, 26.57]], "relaxed_positions_A": [[-7.38, -10.99, 6.98], [-5.52, -9.16, 9.72], [-7.32, -10.98, 12.45], [-5.49, -9.15, 15.04], [-7.32, -10.98, 17.62], [-5.06, -9.15, 20.73], [-7.14, -11.06, 23.24], [-7.38, -7.33, 6.98], [-5.52, -5.5, 9.72], [-7.32, -7.32, 12.45], [-5.49, -5.49, 15.04], [-7.32, -7.32, 17.62], [-5.58, -5.54, 20.4], [-6.17, -7.19, 23.87], [-7.38, -3.67, 6.98], [-5.52, -1.84, 9.72], [-7.32, -3.66, 12.45], [-5.49, -1.83, 15.04], [-7.32, -3.66, 17.62], [-5.43, -1.83, 20.39], [-7.86, -3.85, 23.36], [-3.72, -10.99, 6.98], [-9.18, -9.16, 9.72], [-3.66, -10.98, 12.45], [-9.15, -9.15, 15.04], [-3.66, -10.98, 17.62], [-8.76, -9.15, 20.43], [-3.5, -10.8, 23.86], [-3.72, -7.33, 6.98], [-1.86, -5.5, 9.72], [-3.66, -7.32, 12.45], [-1.83, -5.49, 15.04], [-3.66, -7.32, 17.62], [-1.91, -5.46, 20.28], [-2.5, -7.26, 23.36], [-3.72, -3.67, 6.98], [-1.86, -1.84, 9.72], [-3.66, -3.66, 12.45], [-1.83, -1.83, 15.04], [-3.66, -3.66, 17.62], [-1.76, -1.82, 20.43], [-4.18, -3.8, 23.28], [-3.72, -0.01, 6.98], [-5.52, -12.82, 9.72], [-3.66, 0.0, 12.45], [-5.49, -12.81, 15.04], [-3.66, 0.0, 17.62], [-5.41, -12.8, 20.42], [-3.48, -0.16, 23.31], [-0.06, -0.01, 6.98], [-9.18, -12.82, 9.72], [0.0, 0.0, 12.45], [-9.15, -12.81, 15.04], [0.0, 0.0, 17.62], [-9.07, -12.8, 20.43], [-10.82, -14.56, 23.22], [-6.66, -6.31, 43.36], [-1.9, -5.35, 42.99], [-4.32, -4.44, 42.51], [-5.82, -5.27, 42.29], [-4.19, -7.53, 41.96], [-5.86, -5.92, 40.59], [-4.94, -7.44, 40.32], [-1.54, -5.06, 40.23], [-3.98, -4.01, 39.54], [-3.87, -7.06, 39.02], [-2.92, -3.49, 37.19], [-4.74, -7.91, 36.7], [-5.13, -5.2, 36.06], [-3.61, -4.4, 35.9], [-2.43, -5.74, 35.59], [-3.47, -3.67, 34.26], [-1.7, -5.84, 33.95], [-5.11, -8.24, 33.78], [-5.43, -5.64, 33.16], [-2.78, -6.23, 32.66], [-6.48, -6.18, 30.83], [-1.91, -5.36, 30.34], [-4.29, -4.39, 29.65], [-5.81, -5.23, 29.55], [-4.27, -7.57, 29.28], [-5.94, -5.97, 27.92], [-4.9, -7.43, 27.58], [-1.48, -5.04, 27.37], [-3.95, -4.03, 26.9], [-3.72, -6.87, 26.49], [-3.91, -9.97, 43.36], [-6.48, -9.01, 42.99], [-8.89, -8.11, 42.51], [-3.07, -8.93, 42.29], [-8.77, -11.19, 41.96], [-3.11, -9.58, 40.59], [-9.51, -11.1, 40.32], [-6.11, -8.72, 40.23], [-8.56, -7.67, 39.54], [-8.45, -10.72, 39.02], [-7.49, -7.15, 37.19], [-9.31, -11.57, 36.7], [-2.39, -8.86, 36.06], [-8.18, -8.06, 35.9], [-7.01, -9.4, 35.59], [-8.05, -7.33, 34.26], [-6.28, -9.5, 33.95], [-9.69, -11.9, 33.78], [-2.68, -9.3, 33.16], [-7.36, -9.89, 32.66], [-3.73, -9.84, 30.83], [-6.49, -9.02, 30.33], [-8.86, -8.05, 29.64], [-3.07, -8.89, 29.55], [-8.84, -11.23, 29.28], [-3.2, -9.63, 27.92], [-9.48, -11.09, 27.58], [-6.06, -8.71, 27.38], [-8.53, -7.69, 26.89], [-8.29, -10.54, 26.48], [-8.49, -13.63, 43.36], [-3.74, -12.67, 42.99], [-6.15, -11.77, 42.51], [-7.65, -12.59, 42.29], [-2.36, -0.21, 41.96], [-7.69, -13.24, 40.59], [-3.11, -0.12, 40.32], [-3.37, -12.38, 40.23], [-5.81, -11.33, 39.54], [-5.7, -14.39, 39.02], [-4.75, -10.81, 37.19], [-2.91, -0.59, 36.7], [-6.96, -12.52, 36.06], [-5.44, -11.72, 35.9], [-4.26, -13.06, 35.59], [-5.3, -10.99, 34.26], [-3.53, -13.16, 33.95], [-3.28, -0.92, 33.78], [-7.26, -12.96, 33.16], [-4.61, -13.56, 32.66], [-8.3, -13.5, 30.82], [-3.74, -12.67, 30.33], [-6.12, -11.71, 29.64], [-7.64, -12.54, 29.55], [-2.43, -0.25, 29.28], [-7.77, -13.29, 27.92], [-3.07, -0.11, 27.57], [-3.31, -12.36, 27.38], [-5.78, -11.35, 26.89], [-5.54, -14.19, 26.48], [-2.08, -2.65, 43.36], [-4.65, -1.69, 42.99], [-7.06, -0.78, 42.51], [-1.24, -1.61, 42.29], [-6.94, -3.87, 41.96], [-1.28, -2.26, 40.59], [-7.68, -3.78, 40.32], [-4.28, -1.4, 40.23], [-6.73, -0.35, 39.54], [-6.62, -3.4, 39.02], [-9.32, -14.47, 37.19], [-7.48, -4.25, 36.7], [-0.56, -1.54, 36.06], [-6.35, -0.74, 35.9], [-5.18, -2.08, 35.59], [-9.88, -14.65, 34.26], [-4.45, -2.18, 33.95], [-7.86, -4.58, 33.78], [-0.85, -1.98, 33.16], [-5.53, -2.57, 32.66], [-1.9, -2.52, 30.83], [-4.66, -1.69, 30.34], [-7.03, -0.74, 29.64], [-1.23, -1.57, 29.55], [-7.02, -3.91, 29.28], [-1.37, -2.31, 27.92], [-7.64, -3.77, 27.58], [-4.22, -1.38, 27.37], [-6.7, -0.37, 26.9], [-6.45, -3.21, 26.49]], "largest_force_eV_per_A": 0.033}, "notes_on_the_results": {"warnings": ["The joined cell has rearranged, moving an atom of Ar in Ar by 1.6 Å, and another search could end elsewhere."]}, "run_times": ["structure search with the learned potential PET-MAD and D3 (176 atoms): 326 s on 16 vCPUs (Intel Xeon).", "r²SCAN+rVV10 potentials and edges of a bulk crystal in our DFT code, 2 runs (1 to 20 atoms): 9 to 19 s each on 16 vCPUs (AMD EPYC, Intel Xeon).", "HSE06 band edges of a bulk crystal in our DFT code (1 atoms): 5 s on 16 vCPUs (AMD EPYC).", "HSE06 band edges of a bulk crystal in our DFT code (20 atoms): 12 s on 60 vCPUs (AMD EPYC).", "r²SCAN+rVV10 relaxation of a slab in our DFT code, 3 runs (56 to 176 atoms): 44 to 420 s each on 16 vCPUs (AMD EPYC).", "r²SCAN+rVV10 single point of a slab in our DFT code, 3 runs (56 to 176 atoms): 51 to 198 s each on 16 vCPUs (AMD EPYC, Intel Xeon)."]}